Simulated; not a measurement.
{"material": "F-43m AlSb(110) on Cmc2₁ K₂Se₃(100)", "family": "junctions of semiconductors and insulators", "design": {"substrate": "K2Se3", "film": "AlSb", "fit": 1}, "method": "One abrupt interface between two stoichiometric slabs in vacuum, at 0 K, with the film strained to the substrate. Indices are on the axes of each space group's standard setting. Each crystal was relaxed beforehand in r²SCAN+rVV10 in VASP. The learned potential PET-MAD ranked its faces and endings, and with D3 chose the arrangement, and but for magnetic metals and some other magnets set the film's thinning and inner displacements and each slab's far face, which DFT holds as they are. r²SCAN+rVV10 in our DFT code (PAW, 480 eV, dipole correction) relaxed up to 6 Å on each side of the interface, and the same atoms of each slab alone, for up to three pairs of endings. The values are those of the pair with the highest work of separation less the cost of its two cuts, which is the potential's less what the bare slabs gain in DFT. Band edges are those of the unstrained bulk crystals in HSE06, plus any spin–orbit shift from r²SCAN in VASP, lined up by the atoms' potentials in each slab's middle, and followed to the interface along any field there.", "check_against_measurements": {"summary": "The valence offsets were compared with published measurements on 103 pairs, whatever face was measured, and the conduction offsets on 40, many of them derived from measured gaps. They were 0.91 and 0.93 eV off (root mean square). Half of the valence offsets were within 0.38 eV, but 19 missed by over 1 eV, and the worst by 3.9 eV. Sorted afterwards, those with a face that is said to be made neutral by a partly filled plane, or with a warning of a field, did no better than predicting no change, and those with a gap of over 6 eV were about 1.2 eV off. The work and the dipole are unchecked. About a fifth of the library was added after this comparison: most of its magnets, ordered alloys and semimetals, every crystal of over 24 atoms, and those with Pr, Nd or a noble gas.", "properties": {"valence offset": {"bar": "missed, with a mean error in a change of 0.92 eV, against a bar of 0.35 and 1.76 for predicting no change", "least_change_taken_as_resolved": "0.95 eV"}, "conduction offset": {"bar": "missed, with a mean error in a change of 0.70 eV, against a bar of 0.35 and 1.42 for predicting no change", "least_change_taken_as_resolved": "0.95 eV"}}}, "known_limit": "Our DFT code often warns that a k-mesh, which is shifted off Γ, lacks the crystal's symmetry. For 107 bulk crystals with that warning, the HSE06 gaps were within 0.1 eV of VASP's. Its effect on the slabs is untested.", "warnings": ["Nothing tests how far the two crystals would react in time, or whether this interface could be grown. Other faces, endings or oxygen contents can give very different values."], "caution": "Some of these results are doubtful; see the notes after them.", "substrate": {"formula": "K2Se3", "space_group": "Cmc2_1", "lattice_lengths_A": [7.626, 10.361, 7.578], "face": "(100)", "cells_in_the_ending": 1, "outer_planes_before_relaxing": "Se₂, K₄Se₂ at 1.9 Å (the cut goes through a plane of Se₄, and leaves it partly filled, with Se₂)", "on_the_relaxed_bare_face": "each element's outermost atom lies at a depth of 0.0 Å for Se and 1.6 Å for K", "hse06_gap_eV": 1.48, "r2scan_rvv10_gap_without_spin_orbit_coupling_eV": 0.92, "spin_orbit_coupling_included": true, "bare_ionisation_energy_eV": 5.68, "bare_electron_affinity_eV": 4.2}, "film": {"formula": "AlSb", "space_group": "F-43m", "lattice_lengths_A": [6.165, 6.165, 6.165], "face": "(110)", "cells_in_the_ending": 1, "outer_planes_before_relaxing": "AlSb, AlSb at 2.2 Å", "on_the_relaxed_bare_face": "each element's outermost atom lies at a depth of 0.0 Å for Sb and 0.8 Å for Al", "note": "The lattice lengths are the unstrained crystal's, and the bare levels the strained film's.", "hse06_gap_eV": 1.55, "r2scan_rvv10_gap_without_spin_orbit_coupling_eV": 1.45, "spin_orbit_coupling_included": true, "bare_ionisation_energy_eV": 4.99, "bare_electron_affinity_eV": 3.44}, "fit": "3 cells of AlSb(110) on 1 of K₂Se₃(100), with [1-1-2] along [001], in 78.5 Å² and 126 atoms; the film is strained by +0.4% and −3.0% in the plane and +0.9% along its normal", "values": {"valence_offset_eV": 1.4, "conduction_offset_eV": 1.47, "work_of_separation_J_per_m2": 0.71, "shortest_distance_across_A": 2.45, "interface_dipole_eV": 0.71, "alignment": "staggered (type II), with the lower conduction edge in K₂Se₃ and the higher valence edge in AlSb"}, "standard_errors": {"valence_offset_eV": 0.2, "conduction_offset_eV": 0.2, "interface_dipole_eV": 0.2}, "definitions": {"valence_offset_eV": "The film's valence edge less the substrate's.", "conduction_offset_eV": "The film's conduction edge less the substrate's.", "work_of_separation_J_per_m2": "The energy to part the interface into two relaxed slabs, with the film still strained.", "shortest_distance_across_A": "The shortest distance between an atom of the substrate and one of the film.", "interface_dipole_eV": "How far joining raises the film's levels against the substrate's, from where a common vacuum level puts them.", "standard_errors": "Rough allowances for tied endings, a field in a slab, charge in r²SCAN's bands or a semimetal's gap on the k-mesh. They aren't statistical, and leave out the method's own error."}, "search": ["the learned potential PET-MAD, with D3's dispersion, relaxed 32 placings, and has a work of separation of 0.76 J/m² for this one", "K₂Se₃ ends, before relaxing and in one cell of its face, in Se₂, K₄Se₂ at 1.9 Å (the cut goes through a plane of Se₄, and leaves it partly filled, with Se₂)", "AlSb ends, before relaxing and in one cell of its face, in AlSb, AlSb at 2.2 Å"], "other_endings": [], "bonding": "shortest distance across 2.45 Å (Al–Se, the film's atom first); contacts within 1.17 times their covalent radii and 0.7 Å of both atoms' shortest: Al–Se 2.5 per nm² at 2.45–2.47 Å, Sb–K 3.8 per nm² at 3.43–3.59 Å", "structure": {"cell_A": [[7.578, 0.0, 0.0], [0.0, 10.361, 0.0], [0.0, 0.0, 60.48]], "symbols": "Se Se K K K K Se Se Se Se Se Se K K K K Se Se Se Se Se Se K K K K Se Se Se Se Se Se K K K K Se Se Se Se Se Se K K K K Se Se Se Se Se Se K K K K Se Se Se Se Al Sb Al Sb Al Sb Al Sb Al Sb Al Sb Al Sb Al Sb Al Sb Al Sb Al Sb Al Sb Al Sb Al Sb Al Sb Al Sb Al Sb Al Sb Al Sb Al Sb Al Sb Al Sb Al Sb Al Sb Al Sb Al Sb Al Sb Al Sb Al Sb Al Sb Al Sb Al Sb Al Sb", "substrate_atoms": 60, "positions_from_the_learned_potential_A": [[6.71, 8.29, 6.98], [2.92, 2.08, 6.98], [3.89, 4.42, 8.98], [0.11, 5.94, 8.99], [5.7, 0.88, 8.56], [1.9, 9.48, 8.56], [1.43, 2.34, 8.77], [5.22, 8.02, 8.78], [2.67, 1.67, 10.7], [6.48, 8.69, 10.7], [6.47, 3.44, 10.73], [2.68, 6.92, 10.74], [3.81, 9.5, 12.62], [0.02, 0.86, 12.62], [5.47, 6.21, 12.62], [1.68, 4.15, 12.62], [1.25, 7.36, 12.62], [5.04, 3.0, 12.62], [2.66, 6.83, 14.48], [6.44, 3.53, 14.48], [6.44, 8.71, 14.56], [2.66, 1.65, 14.56], [3.81, 4.32, 16.43], [0.02, 6.04, 16.43], [5.47, 1.03, 16.43], [1.68, 9.33, 16.43], [1.25, 2.18, 16.43], [5.04, 8.18, 16.43], [2.66, 1.65, 18.3], [6.44, 8.71, 18.3], [6.44, 3.53, 18.37], [2.66, 6.83, 18.37], [3.81, 9.5, 20.24], [0.02, 0.86, 20.24], [5.47, 6.21, 20.24], [1.68, 4.15, 20.24], [1.25, 7.36, 20.24], [5.04, 3.0, 20.24], [2.66, 6.83, 22.11], [6.44, 3.53, 22.11], [6.44, 8.71, 22.19], [2.66, 1.65, 22.19], [3.81, 4.32, 24.05], [0.02, 6.04, 24.05], [5.47, 1.03, 24.05], [1.68, 9.33, 24.05], [1.25, 2.18, 24.05], [5.04, 8.18, 24.05], [2.6, 1.64, 25.97], [6.48, 8.69, 25.95], [6.42, 3.44, 26.03], [2.67, 6.86, 25.97], [3.89, 9.64, 27.74], [0.02, 0.74, 28.01], [5.76, 6.11, 27.89], [1.74, 4.21, 27.84], [1.47, 7.4, 27.95], [4.91, 2.85, 27.78], [3.21, 7.03, 29.57], [6.37, 3.33, 29.64], [2.07, 5.65, 52.68], [7.35, 6.64, 53.5], [6.27, 5.98, 51.14], [6.25, 3.34, 51.0], [2.44, 5.96, 48.82], [7.48, 6.77, 48.87], [6.25, 5.96, 46.65], [6.24, 3.33, 46.65], [2.46, 5.96, 44.45], [7.51, 6.79, 44.45], [6.25, 5.96, 42.25], [6.24, 3.33, 42.25], [2.46, 5.96, 40.05], [7.51, 6.79, 40.05], [6.25, 5.96, 37.86], [6.24, 3.33, 37.86], [2.42, 5.97, 35.67], [7.47, 6.79, 35.65], [6.18, 5.98, 33.43], [6.3, 3.35, 33.55], [2.16, 5.83, 31.43], [7.24, 6.7, 31.13], [7.12, 9.1, 52.68], [4.82, 10.09, 53.5], [3.74, 9.43, 51.14], [3.73, 6.79, 51.0], [7.49, 9.41, 48.82], [4.95, 10.23, 48.87], [3.72, 9.42, 46.65], [3.72, 6.79, 46.65], [7.51, 9.42, 44.45], [4.98, 10.24, 44.45], [3.72, 9.42, 42.25], [3.72, 6.79, 42.25], [7.51, 9.42, 40.05], [4.98, 10.24, 40.05], [3.72, 9.42, 37.86], [3.72, 6.79, 37.86], [7.51, 9.42, 35.68], [4.97, 10.21, 35.63], [3.78, 9.39, 33.35], [3.64, 6.76, 33.47], [7.13, 9.16, 31.9], [4.91, 10.24, 31.09], [4.59, 2.19, 52.68], [2.3, 3.18, 53.5], [1.22, 2.53, 51.14], [1.2, 10.25, 51.0], [4.97, 2.5, 48.82], [2.43, 3.32, 48.87], [1.2, 2.51, 46.65], [1.19, 10.24, 46.65], [4.99, 2.51, 44.45], [2.46, 3.33, 44.45], [1.2, 2.51, 42.25], [1.19, 10.24, 42.25], [4.99, 2.51, 40.05], [2.46, 3.33, 40.05], [1.2, 2.51, 37.86], [1.19, 10.24, 37.86], [4.98, 2.49, 35.67], [2.46, 3.33, 35.66], [1.26, 2.55, 33.38], [1.26, 10.27, 33.54], [4.93, 2.51, 31.45], [2.37, 3.19, 31.08]], "relaxed_positions_A": [[6.71, 8.29, 6.98], [2.92, 2.08, 6.98], [3.89, 4.42, 8.98], [0.11, 5.94, 8.99], [5.7, 0.88, 8.56], [1.9, 9.48, 8.56], [1.43, 2.34, 8.77], [5.22, 8.02, 8.78], [2.67, 1.67, 10.7], [6.48, 8.69, 10.7], [6.47, 3.44, 10.73], [2.68, 6.92, 10.74], [3.81, 9.5, 12.62], [0.02, 0.86, 12.62], [5.47, 6.21, 12.62], [1.68, 4.15, 12.62], [1.25, 7.36, 12.62], [5.04, 3.0, 12.62], [2.66, 6.83, 14.48], [6.44, 3.53, 14.48], [6.44, 8.71, 14.56], [2.66, 1.65, 14.56], [3.81, 4.32, 16.43], [0.02, 6.04, 16.43], [5.47, 1.03, 16.43], [1.68, 9.33, 16.43], [1.25, 2.18, 16.43], [5.04, 8.18, 16.43], [2.66, 1.65, 18.3], [6.44, 8.71, 18.3], [6.44, 3.53, 18.37], [2.66, 6.83, 18.37], [3.81, 9.5, 20.24], [0.02, 0.86, 20.24], [5.47, 6.21, 20.24], [1.68, 4.15, 20.24], [1.25, 7.36, 20.24], [5.04, 3.0, 20.24], [2.66, 6.83, 22.11], [6.44, 3.53, 22.11], [6.44, 8.71, 22.19], [2.66, 1.65, 22.19], [3.81, 4.32, 24.05], [0.02, 6.04, 24.05], [5.47, 1.03, 24.05], [1.68, 9.33, 24.05], [1.25, 2.18, 24.05], [5.04, 8.18, 24.05], [2.64, 1.65, 25.93], [6.5, 8.68, 25.92], [6.44, 3.44, 26.01], [2.69, 6.84, 25.95], [3.88, 9.63, 27.75], [0.01, 0.72, 28.1], [5.74, 6.08, 27.91], [1.74, 4.21, 27.86], [1.44, 7.39, 27.92], [4.92, 2.86, 27.75], [3.19, 7.07, 29.56], [6.4, 3.33, 29.62], [2.07, 5.66, 52.66], [7.36, 6.65, 53.49], [6.28, 5.99, 51.13], [6.26, 3.35, 50.98], [2.45, 5.97, 48.81], [7.49, 6.79, 48.86], [6.26, 5.98, 46.63], [6.25, 3.35, 46.63], [2.47, 5.98, 44.43], [7.52, 6.8, 44.43], [6.26, 5.98, 42.24], [6.25, 3.35, 42.24], [2.47, 5.98, 40.04], [7.52, 6.8, 40.04], [6.26, 5.98, 37.84], [6.25, 3.35, 37.84], [2.44, 5.98, 35.67], [7.48, 6.8, 35.63], [6.19, 5.98, 33.42], [6.31, 3.36, 33.52], [2.18, 5.83, 31.42], [7.27, 6.71, 31.1], [7.13, 9.11, 52.66], [4.83, 10.1, 53.49], [3.75, 9.45, 51.13], [3.74, 6.8, 50.98], [7.5, 9.42, 48.81], [4.96, 10.24, 48.86], [3.73, 9.43, 46.63], [3.73, 6.8, 46.63], [7.52, 9.43, 44.43], [4.99, 10.25, 44.43], [3.73, 9.43, 42.24], [3.73, 6.8, 42.24], [7.52, 9.43, 40.04], [4.99, 10.25, 40.04], [3.73, 9.43, 37.84], [3.73, 6.8, 37.84], [7.52, 9.43, 35.67], [4.98, 10.23, 35.6], [3.78, 9.4, 33.34], [3.66, 6.77, 33.45], [7.16, 9.18, 31.87], [4.92, 10.24, 31.06], [4.6, 2.21, 52.66], [2.31, 3.19, 53.49], [1.23, 2.54, 51.13], [1.21, 10.26, 50.98], [4.97, 2.51, 48.81], [2.44, 3.33, 48.86], [1.21, 2.52, 46.63], [1.2, 10.25, 46.63], [5.0, 2.52, 44.43], [2.47, 3.35, 44.43], [1.21, 2.52, 42.24], [1.2, 10.25, 42.24], [5.0, 2.52, 40.04], [2.47, 3.35, 40.04], [1.21, 2.52, 37.84], [1.2, 10.25, 37.84], [5.0, 2.51, 35.66], [2.47, 3.34, 35.63], [1.27, 2.56, 33.38], [1.27, 10.29, 33.52], [4.94, 2.5, 31.44], [2.4, 3.2, 31.07]], "largest_force_eV_per_A": 0.031}, "notes_on_the_results": {"warnings": ["K₂Se₃'s bare levels, and so the dipole, are those of its partly filled plane, and may be far from a real surface's. So may the line-up, where the crystals hardly bond.", "In r²SCAN's narrower gaps the two crystals' bands overlap, so charge that passes between them may make the offsets too small."]}, "run_times": ["structure search with the learned potential PET-MAD and D3 (126 atoms): 227 s on 16 vCPUs (AMD EPYC).", "r²SCAN+rVV10 potentials and edges of a bulk crystal in our DFT code, 2 runs (2 to 10 atoms): 8 to 14 s each on 16 vCPUs (AMD EPYC).", "HSE06 band edges of a bulk crystal in our DFT code, 2 runs (2 to 10 atoms): 15 to 18 s each on 16 vCPUs (AMD EPYC).", "r²SCAN+rVV10 relaxation of a slab in our DFT code, 3 runs (60 to 126 atoms): 25 to 286 s each on 16 vCPUs (Intel Xeon).", "r²SCAN+rVV10 single point of a slab in our DFT code, 3 runs (60 to 126 atoms): 49 to 270 s each on 16 vCPUs (Intel Xeon)."]}